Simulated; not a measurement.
{"formula": "Ac2Al2Ge", "space_group": "Cmcm", "property": "orbital make-up of the electronic states", "method": {"name": "r²SCAN, with Löwdin's projections of the states", "program": "our DFT code", "known_error": "In our tests on 61 crystals, our DFT code and VASP agreed within 0.05 eV on a centre and 1 point on a share nine times in ten, but another choice of orbitals often changes a share by 10 to 60% of itself, and typically moves a centre by 0.1 eV, or by 0.3 for an early metal's d and 0.7 for a metal's p."}, "notes": ["Our DFT code projects the states on free atoms' orbitals, made orthogonal by Löwdin's method, and our own script averages over energy, so counts and shares are approximate.", "A shell's centre is the mean energy of the middle 80% of its filled states, over all its element's atoms, and its marks are the means around their 10% and 90% points. Its count includes its share of the bonds, so a formally empty shell has one too.", "Energies are from the Fermi level, and states are counted down to −12 eV, or −17 for Ac 6d, Al 3p, Ge 4s and Ge 4p. A shell may have gaps between its marks, so its centre is a mean and needn't be a level. Weight in a distant band can pull a mark far out, and the centre too.", "Densities of states are of both spins, and are converged to about 5%, except beside narrow peaks and in dips. Those at the Fermi level are averaged over about 0.1 eV, so beside a steep edge they take in its tail.", "The rest of the states lies in shells that aren't named, such as most elements' outer s, or in no orbital, as between the atoms. Most metals' empty p shells aren't projected on, so their neighbours' counts and shares take in part of that weight.", "The d shell of Ac is wide enough to take in part of the neighbours' states, so its weight in the filled states and at the Fermi level can be too high.", "The f shell of Ac is empty in the free atom, so its count is mixed in from other states, and its weight in the filled states and at the Fermi level depends much on the projection.", "The values leave out spin–orbit coupling.", "The remaining notes are on the crystal's structure and ground state.", "r²SCAN can give a metal moments that are too large, or that the real one lacks, and can choose the wrong order."], "caution": "The crystal's structure or ground state is in some doubt; see the notes after the results.", "values": {"filled_shells": {"Ac 6d": {"electrons_per_atom": 2.2, "centre_eV": -1.96, "lower_mark_eV": -6.9, "upper_mark_eV": -0.3}, "Ac 5f": {"electrons_per_atom": 0.3, "centre_eV": -2.56, "lower_mark_eV": -7.1, "upper_mark_eV": -0.4}, "Al 3p": {"electrons_per_atom": 2.1, "centre_eV": -2.47, "lower_mark_eV": -8.9, "upper_mark_eV": -0.5}, "Ge 4s": {"electrons_per_atom": 1.3, "centre_eV": -8.51, "lower_mark_eV": -9.2, "upper_mark_eV": -5.3}, "Ge 4p": {"electrons_per_atom": 2.9, "centre_eV": -2.36, "lower_mark_eV": -6.0, "upper_mark_eV": -1.0}}, "states_at_the_fermi_level_per_eV_per_atom": 0.45, "mean_states_per_eV_per_atom_in_ranges_from_the_fermi_level": {"−1.5 to 0 eV": 0.63, "−0.3 to 0 eV": 0.55, "0 to 0.3 eV": 0.44, "0 to 1.5 eV": 0.46}, "shares_at_the_fermi_level_percent": {"Ac 6d": 58, "Al 3p": 25, "Ac 5f": 6, "Ge 4p": 5, "the rest": 5}, "states_at_the_fermi_level_per_eV_per_atom_of_its_element": {"Ac 6d": 0.65, "Ac 5f": 0.069, "Al 3p": 0.28, "Ge 4s": 0.007, "Ge 4p": 0.11}}, "structure": {"cell": {"a": 4.311, "b": 27.795, "c": 4.744}, "sites": [["Ac", "4c", 0, 0.0735, 0.25], ["Ac", "4c", 0, 0.7041, 0.25], ["Al", "4c", 0, 0.3825, 0.25], ["Al", "4c", 0, 0.4769, 0.25], ["Ge", "4c", 0, 0.8291, 0.25]], "relaxed_in": "r²SCAN", "starting_structure": "a guess, made by putting other elements into another crystal's structure, and relaxing or resizing it with learned potentials"}, "ground_state": {"method": "r²SCAN", "program": "our DFT code", "energy_above_hull_meV_per_atom": 17, "magnetic_order": "antiferromagnetic", "kind_of_order_is_decided_in_this_method": false}, "notes_on_the_results": {"notes": ["Within 1.5 eV of the Fermi level the density of states, per eV and atom and averaged over about 0.1 eV, is highest (0.92) at −0.65 eV. It stays above half of that from −0.97 to −0.08 eV. Within 1.5 eV of the Fermi level it is lowest (0.35) at −1.10 eV.", "The remaining notes are on the crystal's structure and ground state.", "The magnetic order is undecided, since the lowest states are too close to rank with confidence."]}, "run_times": {"this_property": ["Our DFT code, r²SCAN single point with density of states (20 atoms, 192 k-points, 630-point k-mesh for the density of states, spin-polarised): 4.8 min on 16 vCPUs (Intel Xeon)."]}}